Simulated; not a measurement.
{"material": "Fm-3m Th(111) on P6₃/mmc MoTe₂(0001)", "family": "metals on semiconductors and insulators", "design": {"substrate": "MoTe2", "film": "Th", "fit": 1}, "method": "One abrupt interface between two stoichiometric slabs in vacuum, at 0 K, with the film strained to the substrate. Indices are on the axes of each space group's standard setting. Each crystal was relaxed beforehand in r²SCAN+rVV10 in VASP. The learned potential PET-MAD ranked its faces and endings, and with D3 chose the arrangement, and but for magnetic metals and some other magnets set the film's thinning and inner displacements and each slab's far face, which DFT holds as they are. r²SCAN+rVV10 in our DFT code (PAW, 480 eV, dipole correction) relaxed up to 6 Å on each side of the interface, and the same atoms of each slab alone, for up to three pairs of endings. The values are those of the pair with the highest work of separation less the cost of its two cuts, which is the potential's less what the bare slabs gain in DFT. Band edges are those of the unstrained bulk crystals in HSE06, plus any spin–orbit shift from r²SCAN in VASP, lined up by the atoms' potentials in each slab's middle, and followed to the interface along any field there.", "check_against_measurements": {"summary": "The barriers were compared with published measurements on 249 pairs, whatever face was measured and with a pair's two barriers related by its measured gap, and were 0.45 eV off for electrons and 0.53 for holes (root mean square), with the largest misses on wide gaps. Their differences between two substrates under one metal beat predicting none, though for electrons only narrowly without the gaps of over 5 eV, but those between two metals on one substrate didn't: they were 0.44 eV off against 0.38, though 70% of those measured at 0.2 eV or more had the right sign. The works were compared with those of 62 pairs, mostly from liquid drops on ceramics or glass and then raised by 28% (the median by which the solid metals' calculated surface energies exceed their liquids' measured surface tensions), and were 0.76 J/m² too high on average, most of all on nitrides, SiC and diamond, and their differences were worse than predicting none (1.04 against 0.54 J/m²). The dipole is unchecked. Where two metals' barriers were calculated to differ by 0.65 eV or more, the measured difference was typically a third of that, so a ranking of metals is the calculation's, and may not hold in real contacts. The 25 electron barriers that were calculated at 0.6 eV or less, with 1.5 eV or more for holes, were 0.5 eV too low on average. About a fifth of the library was added after this comparison: most of its magnets, ordered alloys and semimetals, every crystal of over 24 atoms, and those with Pr, Nd or a noble gas. Eleven electron barriers with those metals, seven of them Cr's, were then 0.77 eV off, or 0.43 without Cr on BN, which was 2.2 eV too low. Three more were stopped unfinished.", "properties": {"electron barrier": {"bar": "missed, with an error in a change of substrate of 0.63 eV, against a bar of 0.40 and 1.31 for predicting no change", "least_change_taken_as_resolved": "0.65 eV"}, "hole barrier": {"bar": "missed, with an error in a change of substrate of 0.80 eV, against a bar of 0.40 and 1.71 for predicting no change", "least_change_taken_as_resolved": "0.8 eV"}}, "failed": {"a barrier's change between two metals on one substrate": "an error of 0.44 eV, against a bar of 0.40 and 0.38 for predicting no change", "work of separation": "an error in a change of 1.04 J/m², against a bar of 0.45 and 0.54 for predicting no change"}}, "known_limit": "Against measurements of liquid metals on crystals with a gap, this method's works of separation did worse than predicting no change. They are those of ideal, clean faces, and can be many times the measured ones, above all on diamond, SiC and nitrides.", "warnings": ["Nothing tests how far the two crystals would react in time, or whether this interface could be grown. Other faces, endings or oxygen contents can give very different values."], "caution": "Some of these results are doubtful; see the notes after them.", "substrate": {"formula": "MoTe2", "space_group": "P6_3/mmc", "lattice_lengths_A": [3.546, 3.546, 14.239], "face": "(0001)", "cells_in_the_ending": 1, "outer_planes_before_relaxing": "Te, Mo at 1.8 Å", "on_the_relaxed_bare_face": "each element's outermost atom lies at a depth of 0.0 Å for Te and 1.8 Å for Mo", "hse06_gap_eV": 1.21, "r2scan_rvv10_gap_without_spin_orbit_coupling_eV": 0.9, "spin_orbit_coupling_included": true, "bare_ionisation_energy_eV": 5.14, "bare_electron_affinity_eV": 3.93}, "film": {"formula": "Th", "space_group": "Fm-3m", "lattice_lengths_A": [5.022, 5.022, 5.022], "face": "(111)", "cells_in_the_ending": 1, "outer_planes_before_relaxing": "Th, Th at 2.9 Å", "note": "The lattice lengths are the unstrained crystal's, and the bare levels the strained film's.", "bare_work_function_eV": 3.58}, "fit": "1 cell of Th(111) on 1 of MoTe₂(0001), with [1-10] along [11-20], in 10.9 Å² and 16 atoms; the film is strained by −0.1% and −0.1% in the plane and +0.8% along its normal", "values": {"electron_barrier_eV": 0.26, "hole_barrier_eV": 0.95, "work_of_separation_J_per_m2": 1.16, "shortest_distance_across_A": 3.29, "interface_dipole_eV": -0.61}, "standard_errors": {}, "definitions": {"electron_barrier_eV": "The substrate's conduction edge less the Fermi level.", "hole_barrier_eV": "The Fermi level less the substrate's valence edge.", "work_of_separation_J_per_m2": "The energy to part the interface into two relaxed slabs, with the film still strained.", "shortest_distance_across_A": "The shortest distance between an atom of the substrate and one of the film.", "interface_dipole_eV": "How far joining raises the film's levels against the substrate's, from where a common vacuum level puts them."}, "search": ["the learned potential PET-MAD, with D3's dispersion, relaxed 32 placings, and has a work of separation of 1.59 J/m² for this one", "MoTe₂ ends, before relaxing and in one cell of its face, in Te, Mo at 1.8 Å"], "other_endings": [], "bonding": "shortest distance across 3.29 Å (Th–Te, the film's atom first); contacts within 1.17 times their covalent radii and 0.7 Å of both atoms' shortest: Th–Te 27.6 per nm² at 3.29–3.35 Å", "structure": {"cell_A": [[3.546, 0.0, 0.0], [-1.773, 3.071, 0.0], [0.0, 0.0, 50.4]], "symbols": "Te Mo Te Te Mo Te Te Mo Te Te Mo Te Th Th Th Th", "substrate_atoms": 12, "positions_from_the_learned_potential_A": [[1.77, 1.02, 7.25], [-0.01, 2.05, 9.04], [1.77, 1.02, 10.83], [0.0, 2.05, 14.31], [1.77, 1.02, 16.1], [0.0, 2.05, 17.9], [1.77, 1.02, 21.43], [0.0, 2.05, 23.22], [1.77, 1.02, 25.02], [-0.0, 2.08, 28.52], [1.77, 1.06, 30.31], [-0.0, 2.09, 32.14], [0.06, 0.07, 43.15], [1.83, 1.06, 40.41], [0.28, 2.26, 37.6], [1.78, 1.07, 34.69]], "relaxed_positions_A": [[1.77, 1.02, 7.25], [-0.01, 2.05, 9.04], [1.77, 1.02, 10.83], [0.0, 2.05, 14.31], [1.77, 1.02, 16.1], [0.0, 2.05, 17.9], [1.77, 1.02, 21.43], [0.0, 2.05, 23.22], [1.77, 1.02, 25.02], [0.03, 2.04, 28.51], [1.8, 1.01, 30.3], [0.03, 2.04, 32.12], [-0.01, 0.08, 43.33], [1.77, 1.07, 40.59], [-0.11, 2.2, 37.69], [1.76, 1.05, 34.74]], "largest_force_eV_per_A": 0.037}, "notes_on_the_results": {"warnings": ["The joined cell has rearranged, moving an atom of Th in Th by 2.0 Å, and another search could end elsewhere."]}, "run_times": ["structure search with the learned potential PET-MAD and D3 (16 atoms): 46 s on 16 vCPUs (Intel Xeon).", "r²SCAN+rVV10 potentials and edges of a bulk crystal in our DFT code (6 atoms): 4 s on 16 vCPUs (AMD EPYC).", "HSE06 band edges of a bulk crystal in our DFT code (6 atoms): 31 s on 16 vCPUs (Intel Xeon).", "r²SCAN+rVV10 relaxation of a slab in our DFT code, 2 runs (12 to 16 atoms): 22 to 265 s each on 16 vCPUs (Intel Xeon).", "r²SCAN+rVV10 single point of a slab in our DFT code, 2 runs (12 to 16 atoms): 28 to 84 s each on 16 vCPUs (Intel Xeon).", "r²SCAN+rVV10 relaxation of a slab in our DFT code (4 atoms): 98 s on 16 vCPUs (Intel Xeon).", "r²SCAN+rVV10 single point of a slab in our DFT code (4 atoms): 16 s on 16 vCPUs (Intel Xeon)."]}